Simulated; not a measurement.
{"formula": "Fr2ThI6", "space_group": "Fm-3m", "property": "Bader charges", "method": {"name": "r²SCAN+rVV10, with Bader's analysis of the density", "program": "our DFT code", "known_error": "In our tests on over 100 crystals, our DFT code's and VASP's mean charges of an element differed by 0.01 e in the median, and by about 0.3 e at most, in perchlorates, where our DFT code's match a calculation with all the electrons."}, "notes": ["A Bader charge is not an oxidation state: in a salt it's usually smaller, and in an alloy it also counts how the atoms share the space.", "Our own script averages the atoms' charges, and gives any maximum of the density on a bond between two like atoms of a non-metal or metalloid to those atoms.", "The values leave out spin–orbit coupling.", "The remaining notes are on the crystal's structure and ground state.", "Nearly all the compounds of Fr from which the hull is built are copies of like elements' compounds, so a missing competing phase is likelier than usual.", "The gap of a halide in r²SCAN+rVV10 is typically 25 to 35% too narrow, by our tests.", "With spin–orbit coupling a gap in r²SCAN+rVV10 is usually too narrow, so it needn't be nearer the real one than the gap without."], "structure": {"cell": {"a": 11.993}, "sites": [["Fr", "8c", 0.25, 0.25, 0.25], ["Th", "4a", 0, 0, 0], ["I", "24e", 0.2552, 0, 0]], "relaxed_in": "r²SCAN+rVV10", "starting_structure": "a guess, made by putting other elements into another crystal's structure, with its cell estimated from like compounds, by learned potentials and a fit to DFT's volumes"}, "values": {"mean_charges_e": {"Fr": 0.85, "Th": 2.23, "I": -0.66}, "mean_basin_volumes_Å3": {"Fr": 47.0, "Th": 22.5, "I": 52.4}}, "ground_state": {"method": "r²SCAN+rVV10", "program": "our DFT code", "energy_above_hull_meV_per_atom": 0, "magnetic_order": "none"}, "run_times": {"this_property": ["Our DFT code, r²SCAN+rVV10 single point with Bader charges (9 atoms, 5×5×5 k-mesh): 51 s on 4 vCPUs (Intel Xeon)."]}}